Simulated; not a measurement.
{"property": "local vibrational modes of a defect", "host": "zinc-blende GaAs", "formula": "GaAs", "defect": "O on a site of As paired with a vacancy of Ga", "symbol": "O_As–v_Ga", "charge": "-2", "space_group_of_the_host": "F-43m", "series": ["Local modes of O on a site of As paired with another defect, in zinc-blende GaAs", "Local modes of O_As–v_Ga in zinc-blende GaAs, by charge", "Local modes of O_As–v_Ga(-2) across hosts"], "method": "Every value is calculated by DFT, and not measured, in the plane-wave PAW program VASP 6.6.1, and is in the meta-GGA r²SCAN unless it's under another method's name. The cell has 64 sites, on the lattice of r²SCAN in our DFT code, with a shifted 2×2×2 k-mesh, a cutoff of 500 eV and the PAW files As_GW, Ga_d_GW and O_GW_new. Its charge has a uniform background, and its forces no correction for that. Each run began with a rough one in PBEsol, from neutral atoms, whose mismatch in charge can set off a BRMIX warning there. The form and spin that it starts from were the lowest at this charge in HSE06, in a search of many sites, shapes and spins in our DFT code, on an earlier build, in which this charge is stable for some Fermi levels. That leaves out states whose carrier spreads into the host's bands. Such a search misses a lower form in about 4% of cases. r²SCAN relaxed that start, and moved the light atom (O#1) by ±0.02 Å along three axes. The other force constants began as the perfect supercell's in r²SCAN, with guessed springs for new bonds. Those that a local mode needs were then calculated, by further moves along it, until at least 95% of it lay along calculated moves. That analysis is by our own code. To compare methods, r²SCAN, the screened hybrid HSE06 and the GGAs PBEsol and RPBE were each set to relax the defect in a cell of 64 sites with one k-point, and to move it there along the highest of those modes, up to three (only the highest of a degenerate set), allowing for a small change in their shape. All keep that one lattice. Each method's own would change its values. There is no dispersion term, spin–orbit coupling, temperature or zero-point expansion of the lattice.", "lab_check": "For modes of heavier atoms, r²SCAN passed a check against 45 measured lines in semiconductors, with none in an oxide. It found no mode for one. Its harmonic values of the rest were 2.0% off on average and 9% at worst, and its changes between defects in one host were 8% off, with the right sign in 269 of the 270 that were over 3%. HSE06 was about 2% off, and PBEsol and RPBE 3 to 4% too low. Over both H and heavier atoms, 45 isotope shifts were 4.6% off. Most of the measured lines were read in abstracts, reviews and tables, and no mode in a gap of the host's bands was among them.", "known_error": "No larger cell was tried in this host. In silicon, a cell of this size with this k-mesh mostly gave wavenumbers up to 3% lower than one of 216 sites, and another structure for H beside Pt or Ag. Harder PAW files at 950 eV changed 115 defects' modes by 0.5% on average and 7% at most. Moving every atom changed three defects' by at most 0.2%. A mode near a band's edge can count as local in one cell and not in another, and one can be missed if it's weakly localised, above all in a gap, or if it lies mostly on a displaced neighbour. Under 1,000 cm⁻¹ HSE06's values, which come from its forces, are now and then rough. ", "definitions": "A local mode here lies outside the perfect crystal's phonon bands (over 1% above their top, or in a gap and 2.5% clear of them), and has at least 30% of its kinetic energy on the light atoms and their neighbours. The defect's other atoms may have modes of their own, which are given apart, and only where they were calculated and lie over 2% above the bands. The point group is that of the atoms within about 3 Å of the defect, to 0.05 Å. Modes that it makes degenerate are given as one, at their mean, since the cell's shape and its k-points can split them, and can lower the point group too. Wavenumbers are harmonic unless they're called anharmonic, and are for each element's commonest isotope. Whether a mode shows in infrared absorption or Raman scattering isn't calculated. A light atom's force constants and own wavenumbers are with every other atom held, along its three principal axes, and aren't lines of a spectrum. Its quartiles are those of the wavenumbers among which its kinetic energy along that axis is shared once all atoms move. Inside the host's bands these are rough, since they rest mostly on the perfect crystal's force constants, and are no sharp lines. A small v is a vacancy.", "notes": ["A light atom's bond is 1.0% off that of the search, whose cell had 216 sites, so this cell may be too small for it."], "structure_in_r²SCAN": {"shape": "One O lies 0.59 Å from a 4-fold site of As, with 3 Ga at 2.01 Å. A 4-fold site of Ga is empty, 3.05 Å from the O.", "point_group": "C3v", "atoms_Å": {"O#1": "0.000 0.000 0.000", "Ga#2": "0.956 -0.956 1.492", "Ga#3": "-1.492 -0.956 -0.956", "Ga#4": "0.955 1.492 -0.956"}, "largest_force_left_eV/Å": 0.005}, "electrons_in_r²SCAN": {"net_spin_μB": 0, "least_gap_within_one_spin_at_the_k_point_eV": 0.9, "energies_of_other_net_spins_above_it_unrelaxed_with_64_sites_and_one_k_point_eV": {"2 μB": 1.22}}, "top_of_the_host's_phonon_bands_in_r²SCAN": "285 cm⁻¹, from the force constants of a perfect cell of 216 sites. Those lack the long-range field of the longest longitudinal optical waves, which may lie higher, or in a gap. Without that field a gap among the optical bands can also close, and a mode in it then isn't listed.", "local_modes": [{"r²SCAN_wavenumber_cm⁻¹": 403, "degeneracy": 2, "split_in_this_cell_into_cm⁻¹": [403, 403], "lies": "41% above the host's phonon bands", "shares_of_its_kinetic_energy": {"O#1": 0.92, "Ga#2": 0.02, "Ga#3": 0.02, "Ga#4": 0.02}, "isotopes_in_r²SCAN": [{"change": "¹⁸O in place of ¹⁶O at O#1", "wavenumber_cm⁻¹": 382, "shift_cm⁻¹": -21.1}], "by_method_with_64_sites_and_one_k_point_cm⁻¹": {"r²SCAN": 406, "HSE06": 403, "PBEsol": 388, "RPBE": 389}, "methods'_range_as_%_of_their_mean": 4.5}], "light_atoms_in_r²SCAN": [{"atom": "O#1", "neighbours_Å": {"Ga#4": 2.013, "Ga#2": 2.013, "Ga#3": 2.014}, "principal_axes": [{"axis": "-0.22 -0.79 0.57", "force_constant_eV/Å²": 8.9, "own_wavenumber_cm⁻¹": 389, "quartiles_cm⁻¹": [400, 400, 400]}, {"axis": "0.79 0.20 0.58", "force_constant_eV/Å²": 8.89, "own_wavenumber_cm⁻¹": 389, "quartiles_cm⁻¹": [400, 400, 400]}, {"axis": "-0.58 0.58 0.58", "force_constant_eV/Å²": 3.91, "own_wavenumber_cm⁻¹": 258, "quartiles_cm⁻¹": [230, 290, 290]}]}], "bonds_by_method_with_64_sites_and_one_k_point_Å": {"mean from O#1 to Ga#4, Ga#2 and Ga#3": {"r²SCAN": 2.014, "HSE06": 2.01, "PBEsol": 2.01, "RPBE": 2.028}}, "host_crystal": {"primitive_cell_Å": ["2.8340 -2.8341 0.0000", "-2.8340 0.0000 -2.8340", "2.8340 2.8341 0.0000"], "supercell_matrices": {"64 sites": [[2, 4, 2], [2, 0, 2], [2, 0, -2]]}}, "run_times": ["r²SCAN relaxation, force constants and local modes, in VASP, in the small cell, on a 2×2×2 k-mesh (63 atoms): 5,355 s on 32 vCPUs (AMD EPYC).", "r²SCAN relaxation and displacements, in VASP, in the small cell (63 atoms): 700 s on 16 vCPUs (AMD EPYC).", "HSE06 relaxation and displacements, in VASP, in the small cell (63 atoms): 910 s on 32 vCPUs (AMD EPYC).", "PBEsol relaxation and displacements, in VASP, in the small cell (63 atoms): 333 s on 16 vCPUs (AMD EPYC).", "RPBE relaxation and displacements, in VASP, in the small cell (63 atoms): 339 s on 16 vCPUs (AMD EPYC).", "r²SCAN single point at another spin, in VASP, in the small cell (63 atoms): 137 s on 32 vCPUs (AMD EPYC)."]}